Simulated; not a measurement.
{"formula": "SrSb2O6", "space_group": "P6_3/mcm", "property": "lattice thermal conductivity", "of": {"temperature_K": 600}, "method": {"name": "the phonons' Boltzmann equation with three-phonon, four-phonon and isotope scattering, and wave-like tunnelling between branches, on forces from r²SCAN", "program": "The DFT code, phono3py 4.13 and FourPhonon 1.3, with our own scripts for the force constants", "known_error": "In our test of r²SCAN near 300 K on 44 crystals that are bonded in three dimensions, it lay typically 13% above single crystals' measured values and 50% above polycrystals', and one in ten was off by a factor of 2."}, "notes": ["The crystal is taken as perfectly ordered, and any mixing of its elements on one kind of site, as in a solid solution, would usually lower the conductivity, and greatly if their masses differ widely.", "The conductivity is a mean over directions, for the perfect lattice as it is at 0 K, whether or not that survives to this temperature.", "The force constants were fitted to the forces in 52 randomly displaced supercells, with Born charges found by perturbation theory with r²SCAN.", "The strongest bonds set the cubic forces' share, which says little of a loosely held atom.", "The carriers' medians are weighted by the heat that each mode carries, and that of the free path needn't be the product of the other two. These medians follow whichever modes still carry the heat, so more scattering can raise them.", "The carriers' speed along a direction is only its part that way, and the figures that name no direction are of the mean.", "Branches are counted from the lowest at each wavevector.", "The phonons' mesh has 405 wavevectors, and a listed mode's share of the heat is that of all its equivalent wavevectors together. The modes nearest Γ also stand for the longer waves that the mesh misses, so their shares, and those of the lowest frequencies, depend on the mesh.", "Tunnelling between branches is in the conductivity, and is left out of the shares of the heat and of the medians.", "Wavevectors q are in the reciprocal axes of the conventional cell.", "The values leave out spin–orbit coupling.", "The remaining notes are on the crystal's structure and ground state.", "The gap in r²SCAN is typically 20 to 30% too narrow, by our tests."], "caution": "Some of these results are doubtful; see the notes after them.", "structure": {"cell": {"a": 5.279, "c": 10.892}, "sites": [["Sr", "2a", 0, 0, 0.25], ["Sb", "4d", "1/3", "2/3", 0], ["O", "12k", 0.3763, 0, 0.1016]], "relaxed_in": "r²SCAN", "starting_structure": "a guess, made by putting other elements into another crystal's structure, and relaxing or resizing it with learned potentials"}, "values": {"conductivity_W_per_m_K": 5.4, "conductivity_by_axis_W_per_m_K": {"a": 6.7, "b": 6.7, "c": 2.8}, "isotopically_pure_conductivity_W_per_m_K": 5.4, "conductivity_in_100_nm_grains_W_per_m_K": 4.0, "conductivity_by_axis_within_one_100_nm_grain_W_per_m_K": {"a": 4.9, "b": 4.9, "c": 2.1}, "frequency_below_which_heat_is_carried_in_100_nm_grains_cm-1": {"50%": 85, "90%": 301}, "percent_of_heat_by_the_lowest_three_branches_in_100_nm_grains": 42, "lattice_thermal_diffusivity_mm2_per_s": 2.1, "isochoric_heat_capacity_MJ_per_m3_K": 2.6, "heat_carriers": {"median_free_path_nm": 20, "median_speed_km_per_s": 2.9, "median_lifetime_ps": 7.3, "percent_of_heat_capacity_that_carries_half_the_heat": 1.4}, "heat_carriers_along_the_best_direction": {"median_speed_km_per_s": 2.3, "median_lifetime_ps": 6.8, "percent_of_heat_capacity_that_carries_half_the_heat": 0.87}, "heat_carriers_along_the_worst_direction": {"median_speed_km_per_s": 1.8, "median_lifetime_ps": 8.0, "percent_of_heat_capacity_that_carries_half_the_heat": 0.61}, "frequency_below_which_heat_is_carried_cm-1": {"50%": 68, "90%": 279}, "percent_of_heat_by_frequency_cm-1": {"0 to 50": 27, "50 to 100": 43, "100 to 150": 11, "150 to 200": 6, "200 to 250": 2, "250 to 300": 4, "300 to 350": 3, "over 350": 4}, "percent_of_heat_by_branch": {"1": 12, "2": 27, "3": 14, "4": 8, "5": 11, "6": 4, "7 to 54": 23}, "modes_that_carry_the_most_heat": [{"branch": 3, "at": "q = (1/9, 0, 0)", "equivalent_wavevectors": 6, "frequency_cm-1": 53, "speed_km_per_s": 6.4, "lifetime_ps": 25, "percent_of_heat": 9.2}, {"branch": 2, "at": "q = (1/9, 0, 0)", "equivalent_wavevectors": 6, "frequency_cm-1": 26, "speed_km_per_s": 3.1, "lifetime_ps": 93, "percent_of_heat": 7.9}, {"branch": 2, "at": "q = (1/9, 0, 2/5)", "equivalent_wavevectors": 12, "frequency_cm-1": 45, "speed_km_per_s": 2.9, "lifetime_ps": 32, "percent_of_heat": 3.0}, {"branch": 1, "at": "q = (1/9, 0, 1/5)", "equivalent_wavevectors": 12, "frequency_cm-1": 29, "speed_km_per_s": 2.9, "lifetime_ps": 22, "percent_of_heat": 2.8}, {"branch": 2, "at": "q = (1/9, 0, 1/5)", "equivalent_wavevectors": 12, "frequency_cm-1": 30, "speed_km_per_s": 3.0, "lifetime_ps": 20, "percent_of_heat": 2.7}, {"branch": 5, "at": "q = (1/9, 1/9, 1/5)", "equivalent_wavevectors": 12, "frequency_cm-1": 88, "speed_km_per_s": 5.0, "lifetime_ps": 8.1, "percent_of_heat": 2.4}, {"branch": 2, "at": "q = (1/9, 1/9, 0)", "equivalent_wavevectors": 6, "frequency_cm-1": 45, "speed_km_per_s": 3.1, "lifetime_ps": 33, "percent_of_heat": 2.0}, {"branch": 4, "at": "q = (1/9, 0, 1/5)", "equivalent_wavevectors": 12, "frequency_cm-1": 56, "speed_km_per_s": 4.5, "lifetime_ps": 6.4, "percent_of_heat": 1.9}], "heat_capacity_weighted_anharmonic_linewidth_percent_of_frequency": 2.1, "cubic_forces_at_classical_thermal_displacements_percent_of_harmonic": 19, "four_phonon_percent_of_heat_carrying_phonons_scattering": 8, "tunnelling_percent_of_conductivity": 7}, "ground_state": {"method": "r²SCAN", "program": "dft", "energy_above_hull_meV_per_atom": 0, "magnetic_order": "none"}, "notes_on_the_results": {"notes": ["The conductivity would be 9% higher without four-phonon scattering, and unchanged in the relaxation-time approximation.", "Our own correction for the longest sound waves, which phono3py's mesh samples poorly, gives 12% of the conductivity.", "The grains' walls are taken to scatter every phonon. The conductivity in grains includes 0.37 W/(m K) of tunnelling, which was calculated again with the walls' scattering added to the modes' widths. The values by axis within one grain include tunnelling.", "Tunnelling isn't calculated again for the mean values without four-phonon scattering and with one isotope of each element, but is held at 0.37 W/(m K).", "By the fitted force constants, the lowest optical mode at Γ is 54 cm⁻¹, moving the atoms mostly perpendicular to c, with 71% of its kinetic energy on Sb and 29% on O; and the lowest mode of the waves that double the cell, at A, is 34 cm⁻¹, moving the atoms mostly perpendicular to c, with 61% of its kinetic energy on Sb, 24% on O and 14% on Sr. Under 40 cm⁻¹ the fit can be off by tens of cm⁻¹, and can hide a weak instability. A mode can be low because its atoms are heavy, so these shares needn't show which atom is held most loosely.", "A separate calculation of its harmonic spectrum, by frozen waves, found no imaginary mode at its own wavevectors."]}, "run_times": {"this_property": ["Drawing of randomly displaced supercells: 1 s on 4 vCPUs (AMD EPYC).", "r²SCAN single point, 28 runs: from 13 s (54 atoms, 3 k-points) to 50 s (90 atoms, 2 k-points) on 4 vCPUs (Intel Xeon), summing to 15 min.", "r²SCAN single point, 28 runs: from 8 s (72 atoms, 4 k-points) to 32 s (90 atoms, 6 k-points) on 16 vCPUs, summing to 6.3 min.", "r²SCAN DFPT permittivity and Born charges with their ground state (18 atoms, 75 k-points, further k-points of its own for the field's response): 16 s on 16 vCPUs (AMD EPYC).", "phono3py and FourPhonon, phonon Boltzmann transport with three-phonon scattering and randomly sampled four-phonon processes, after a fit of force constants to given forces (18 atoms, 405 three-phonon q-points): 3.2 min on 16 vCPUs (AMD EPYC).", "Together these used 3.6 vCPU-hours."]}}